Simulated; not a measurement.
{"formula": "Ca6Ge5N2", "space_group": "Pmmn", "property": "plasma frequency and Fermi velocity", "method": {"name": "r²SCAN", "program": "The DFT code and BoltzTraP2 26.3.1", "known_error": "In our tests on 28 metals, its plasma frequencies missed the measured ones by 13% in the median and were mostly too high, most of all in the magnets Fe and FeSn, at 1.7 and 2.6 times the measured."}, "notes": ["BoltzTraP2 interpolated the bands from 192 irreducible k-points. The sums over the Fermi surface are at 300 K, without spin–orbit coupling. The plasma frequency is Drude's, unscreened. All electrons are taken to have one mean free path λ, which isn't calculated. Correlations that make electrons heavier are left out."], "caution": "Some of these results are doubtful; see the notes after them.", "structure": {"origin_choice": 2, "cell": {"a": 3.844, "b": 17.056, "c": 8.586}, "sites": [["Ca", "2a", 0.25, 0.25, 0.2345], ["Ca", "2b", 0.25, 0.75, 0.1678], ["Ca", "4e", 0.25, 0.0657, 0.885], ["Ca", "4e", 0.25, 0.6098, 0.4579], ["Ge", "2a", 0.25, 0.25, 0.5697], ["Ge", "4e", 0.25, 0.0538, 0.2673], ["Ge", "4e", 0.25, 0.6211, 0.8611], ["N", "4e", 0.25, 0.1639, 0.7075]], "relaxed_in": "r²SCAN", "starting_structure": "a guess, made by putting other elements into another crystal's structure, and relaxing or resizing it with learned potentials"}, "values": {"plasma_frequency_eV": 2.02, "rms_fermi_velocity_1e5_m_per_s": 5.57, "resistivity_times_mean_free_path_1e-16_ohm_m2": 67.9, "lowest_plasma_frequency_eV": 0.49, "highest_plasma_frequency_eV": 3.36, "resistivity_times_mean_free_path_along_best_axis_1e-16_ohm_m2": 24.5, "resistivity_times_mean_free_path_along_worst_axis_1e-16_ohm_m2": null}, "ground_state": {"method": "r²SCAN", "program": "dft", "energy_above_hull_meV_per_atom": 10, "magnetic_order": "none"}, "notes_on_the_results": {"notes": ["The plasma frequency is 3.36 eV along a, 0.83 along b and 0.49 along c, with a root mean square of 2.02. On their own k-mesh, these sums have 0.11 states per eV and atom at the Fermi level.", "The resistivity times λ is 24.5 × 10⁻¹⁶ Ω m² along a, 394 along b and 1200 along c, with a harmonic mean of 67.9. A product of over 999 isn't given as a value, since it is only rough, and the k-mesh's noise can make it far too low.", "Its free electrons move almost only along one direction. Such a metal often opens a gap by a Peierls distortion, which needs a larger cell or less symmetry than the relaxation allows."]}, "run_times": {"this_property": ["r²SCAN single point with band energies, 5 runs (26 atoms, 80 k-points): from 17 s (bands at 38 k-points) to 1.8 min (bands at 320 k-points) on 16 vCPUs, summing to 4.5 min.", "BoltzTraP2, band interpolation and Boltzmann transport, 3 runs (26 atoms, 7 bands): from 4 s (38 irreducible k-points) to 7 s (192 irreducible k-points) on 4 vCPUs (AMD EPYC), summing to 15 s.", "Together these used 74 vCPU-minutes."]}}